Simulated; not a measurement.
{"property": "ideal tensile strength", "host": "Mo", "host_structure": "bcc", "load": "tension along [1 0 0]", "guest": "Te on 1 of 16 Mo sites", "cell": "Mo15Te", "series": ["The ideal strength of bcc Mo in tension along [1 0 0], with a guest on 1 of 16 Mo sites", "The ideal strength of bcc Mo in tension along [1 0 0], by its share of Te on Mo sites"], "definition": "The crystal is stretched along [1 0 0], which is z, with its atoms and the other five stresses relaxed. The x axis is along [0 1 0]. The guests form an ordered, neutral superlattice, whether or not so much would dissolve. Its planes of guests can set the peak, so a random solution's strength may be quite different. The ideal strength is the first peak of the true stress against the engineering strain, along a path that keeps the cell's periodicity and the symmetry that the load leaves. It is an upper bound for a crystal with no defects, and real ones usually fail far below it.", "method": "r²SCAN, PBEsol and RPBE each relaxed the crystal and followed its own path, in VASP 6.6.1 (a patched build), in a cell of 16 atoms with 432 k-points and Methfessel–Paxton smearing of 0.2 eV. All values are from plane waves to 600 eV and the PAW datasets Mo_sv_GW and Te. Stresses were corrected for the basis's Pulay stress. An optimiser of ours relaxed whatever the load's symmetry leaves free, until what was left should change the stress by about 1% or 0.02 GPa, though a point, even the peak, can be some 6% high where the crystal is about to give way. The highest point was then nudged, within that symmetry, and relaxed again more tightly. A fall of under 2% or 0.12 GPa isn't counted as a peak. The peak is the highest calculated point, so its strain can be off by half a step, and its stress can be about 2% low. The runs had no spin, and at the highest stress a start from parallel moments found no lower state. With no load, the cell was also relaxed from a shake, which found nothing over 0.015 eV lower. The pure host's path, on its own usual k-mesh, was tested near its highest stress, and further back if it was unstable there. The test took the phonons by finite displacements (Phonopy), at the 32 wavevectors of a supercell of 32 atoms with 216 k-points, and long waves in every direction from the elastic constants under that stress. It misses instabilities at other wavevectors, and any that has healed by that strain. Wavevectors are in the conventional cell's reciprocal vectors. There is no spin–orbit coupling, zero-point motion or temperature.", "known_errors": "Values of this sort haven't been checked against measurements. In a sample of cases, a finer k-mesh with less smearing moved most peaks by under 1%, but several metals' by up to 7%. Where a curve pauses, the mesh can also decide whether that pause counts as the first peak, and so change the value severalfold. Single points in a second code, our DFT code, on the same structures gave most peak stresses within 2%, and all over 1 GPa within 6%. A metal's first slope is less certain than its peak. In tests of a metal with a guest, the finer mesh moved changes from the pure host of under 20% by up to 2 percentage points, so a smaller change means little.", "peak_stress_GPa": {"r2SCAN": 23.6, "PBEsol": 22.2, "RPBE": 20.1}, "agreement": "The methods span 3.5 GPa, or 16% of their mean size.", "strain_at_the_peak_percent": {"r2SCAN": 13.4, "PBEsol": 12.5, "RPBE": 12.5}, "how_the_path_ends": {"r2SCAN, PBEsol and RPBE": "The stress passes through a smooth peak."}, "earlier_instability": "Whether a distortion that the path forbids sets in earlier wasn't tested. In r²SCAN, in the pure host, no tested phonon or long wave is clearly unstable at a strain of 12.5%, where the stress is 100% of its highest.", "pure_host_peak_stress_on_the_same_k_points_GPa": {"r2SCAN": 31.6, "PBEsol": 30.1, "RPBE": 27.4}, "change_from_the_pure_host_percent": {"r2SCAN": -25.1, "PBEsol": -26.2, "RPBE": -26.7}, "agreement_on_the_change": "The methods agree on the sign. They span 1.6 percentage points, or 6% of their mean size.", "unstrained_crystal": {"space_group": "Pm-3m (221)", "conventional_cell_to_which_the_indices_refer_as_a_mean_over_the_supercell": {"r2SCAN": {"a_ang": 3.166}, "PBEsol": {"a_ang": 3.146}, "RPBE": {"a_ang": 3.192}}, "volume_that_the_guest_adds_good_to_about_1_r2SCAN_ang3": 3.6, "structure_r2SCAN": {"cell_ang": [[0.0, 6.333, 0.0], [6.333, 0.0, 0.0], [0.0, 0.0, -6.333]], "atoms_ang": ["Mo 1.611 4.722 -4.722", "Mo 4.722 1.611 -4.722", "Mo 0.000 0.000 -3.166", "Mo 1.611 1.611 -1.611", "Mo 3.166 0.000 0.000", "Mo 0.000 3.166 0.000", "Mo 1.611 1.611 -4.722", "Mo 3.166 3.166 -3.166", "Mo 4.722 1.611 -1.611", "Mo 1.611 4.722 -1.611", "Mo 3.166 3.166 0.000", "Mo 4.722 4.722 -4.722", "Mo 0.000 3.166 -3.166", "Mo 3.166 0.000 -3.166", "Mo 4.722 4.722 -1.611", "Te 0.000 0.000 0.000"]}}, "path_r2SCAN": {"columns": ["strain_percent", "stress_GPa", "energy_meV_per_atom", "volume_change_percent", "strain_along_x_percent", "strain_along_y_percent", "the_Mo–Mo_bond_that_stretches_most_ang"], "rows": ["0.0 | 0.0 | 0.0 | 0.0 | 0.0 | 0.0 | 3.221", "1.0 | 3.01 | 1.5 | 0.4 | -0.3 | -0.3 | 3.257", "2.5 | 7.12 | 9.0 | 1.0 | -0.7 | -0.7 | 3.311", "5.0 | 13.2 | 33.9 | 2.0 | -1.4 | -1.4 | 3.403", "7.5 | 18.2 | 71.6 | 3.0 | -2.1 | -2.1 | 3.496", "10.0 | 21.7 | 118.8 | 3.8 | -2.9 | -2.9 | 3.595", "12.5 | 23.6 | 171.4 | 4.4 | -3.7 | -3.7 | 3.699", "13.4 | 23.6 | 190.9 | 4.5 | -4.0 | -4.0 | 3.739", "15.0 | 23.3 | 225.1 | 4.7 | -4.6 | -4.6 | 3.808", "17.5 | 20.6 | 274.6 | 4.5 | -5.7 | -5.7 | 3.887"]}, "path_PBEsol_strain_percent_and_stress_GPa": "0.0 0.0; 1.0 2.95; 2.5 6.99; 5.0 12.9; 7.5 17.7; 10.0 20.8; 12.5 22.2; 13.8 22.2; 15.0 21.3", "path_RPBE_strain_percent_and_stress_GPa": "0.0 -0.01; 1.0 2.65; 2.5 6.3; 5.0 11.6; 7.5 16.0; 10.0 18.8; 12.5 20.1; 15.0 19.4", "at_the_highest_stress_r2SCAN": {"space_group": "P4/mmm (123)", "stresses_xx_yy_zz_yz_xz_xy_GPa_tension_positive": [-0.01, -0.01, 23.6, 0.0, 0.0, 0.0], "bonds_in_the_cell_with_their_lengths_unstrained_and_here_ang": ["4 Mo–Mo: 3.22 to 3.74", "2 Mo–Te: 3.17 to 3.59", "6 Mo–Mo: 3.17 to 3.59", "4 Mo–Mo: 3.11 to 3.44", "8 Mo–Mo: 2.73 to 2.83", "16 Mo–Mo: 2.76 to 2.85", "8 Mo–Te: 2.79 to 2.86", "4 more sets", "12 Mo–Mo: 3.17 to 3.04", "4 Mo–Te: 3.17 to 3.04", "8 Mo–Mo: 3.22 to 3.07"], "structure": {"cell_ang": [[0.0, 6.08, 0.0], [6.08, 0.0, 0.0], [0.0, 0.0, -7.182]], "atoms_ang": ["Mo 1.535 4.545 -5.312", "Mo 4.545 1.535 -5.312", "Mo 0.000 0.000 -3.591", "Mo 1.535 1.535 -1.869", "Mo 3.040 0.000 0.000", "Mo 0.000 3.040 0.000", "Mo 1.535 1.535 -5.312", "Mo 3.040 3.040 -3.591", "Mo 4.545 1.535 -1.869", "Mo 1.535 4.545 -1.869", "Mo 3.040 3.040 0.000", "Mo 4.545 4.545 -5.312", "Mo 0.000 3.040 -3.591", "Mo 3.040 0.000 -3.591", "Mo 4.545 4.545 -1.869", "Te 0.000 0.000 0.000"]}}, "run_times": ["r²SCAN relaxation of the crystal, in VASP, 2 runs (1 atoms): 29 to 178 s each on 16 vCPUs (AMD EPYC).", "r²SCAN relaxations of the crystal with its guest, in VASP (16 atoms): 1,494 s on 32 vCPUs (AMD EPYC).", "r²SCAN relaxations along the path, in VASP, 3 runs (16 atoms): 1,365 to 1,545 s each on 32 vCPUs (AMD EPYC).", "r²SCAN relaxations along the path, in VASP, 2 runs (1 atoms): 404 to 839 s each on 16 vCPUs (AMD EPYC).", "r²SCAN phonons and stiffness of the unstrained crystal, in VASP (32 atoms): 2,504 s on 32 vCPUs (Intel Xeon).", "r²SCAN phonons and stiffness of the strained crystal, in VASP (32 atoms): 2,670 s on 32 vCPUs (Intel Xeon).", "r²SCAN single point at the peak, and a trial of moments, in VASP (16 atoms): 1,355 s on 32 vCPUs (AMD EPYC).", "PBEsol relaxation of the crystal, in VASP (16 atoms): 286 s on 32 vCPUs (AMD EPYC).", "PBEsol relaxations along the path, in VASP, 2 runs (16 atoms): 1,251 to 1,378 s each on 32 vCPUs (AMD EPYC).", "PBEsol relaxation of the crystal, in VASP (1 atoms): 20 s on 16 vCPUs (AMD EPYC).", "PBEsol relaxations along the path, in VASP (1 atoms): 135 s on 16 vCPUs (AMD EPYC).", "RPBE relaxation of the crystal, in VASP (16 atoms): 293 s on 32 vCPUs (AMD EPYC).", "RPBE relaxations along the path, in VASP, 2 runs (16 atoms): 1,255 to 1,426 s each on 32 vCPUs (AMD EPYC).", "RPBE relaxation of the crystal, in VASP (1 atoms): 20 s on 16 vCPUs (AMD EPYC).", "RPBE relaxations along the path, in VASP (1 atoms): 184 s on 16 vCPUs (AMD EPYC)."]}